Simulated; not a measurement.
{"reaction": "Nb(CH3)3Cl2 + AlCl3 → Nb(CH3)2Cl3 + Al(CH3)Cl2", "what": "Exchange of ligands in the gas: CH3 on Nb changes places with Cl on the Al of AlCl3.", "about": "One reaction of two uncharged molecules in the gas. The first is a precursor for atomic layer or chemical vapour deposition, a fragment of one or the product of its earlier exchanges, and the other a co-reactant, etchant, by-product or radical that it may meet. Such reactions run where doses overlap, and are only analogues of those on a surface. The reaction was listed by rule, so the same pair may react faster in another way, and its molecules may never have been made. Each is taken as a monomer, though some, such as BH3 and many of Al's, dimerise. Formulas show which atoms are joined, and no multiple bonds.", "method": {"program": "PySCF 2.15.1, in Gaussian basis sets with density fitting. Elements beyond Kr have scalar-relativistic core potentials, and lighter ones no relativity.", "search": "The learned potential OrbMol-v2 searched each molecule's shapes, conformers and spins. It sought the path from random guesses with the bonds half made, and by drawing the free molecules together, and followed each saddle down on both sides. Isomers of one complex are taken to interconvert freely.", "structures": "The lowest few forms of each molecule and the lowest path's saddles were relaxed in ωB97X-D3(BJ), in def2-TZVP with def2-SVP on C and H. So were that path's intermediates, and the reactants' complex and the deepest one where the potential binds them by over 34 kJ/mol, in one whole spin. That functional also gave the harmonic vibrations (by finite differences), the dipoles, the Mayer bond orders and the Hirshfeld charges, whose free atoms are spherical, spin-restricted Hartree–Fock ones.", "energies": "Single points on those structures in def2-TZVPD, with no counterpoise correction. ωB97M-V is the main method, and each molecule has the spin that is lowest in it. Open shells are unrestricted, and so is a singlet saddle, pair's complex or molecule with a partly filled d shell, where ωB97X-D3(BJ) finds that lower. Those states were tested for stability only in that functional, from which the others start. The d⁰ molecules of Cr, Ru and Os were tested too, unless a doubt says otherwise, but are taken as open shells only where all four functionals prefer that by 8 kJ/mol or more, since exact exchange favours it. Other singlet molecules are restricted and untested. r²SCAN has no exact exchange, and usually puts barriers too low. Spin–orbit coupling is left out, but for the levels of free O, OH and halogen atoms, which are from separate first-order PBE0 runs in our DFT code.", "CCSD(T)": "On restricted Hartree–Fock orbitals with a frozen core, in def2-TZVPP, plus MP2's change on going to def2-QZVPP. It isn't extrapolated to a complete basis. Transition metals' outer s and p shells, and the d shells of Ga to Br and In to I, are correlated in these valence bases with no counterpoise correction, which overbinds their saddles and complexes (by up to 26 kJ/mol, or 39%, in a few tests in MP2).", "thermal_terms": "Ideal gases at 1 bar, of rigid rotors with unscaled harmonic vibrations, each in one conformer. The entropy of modes under about 100 cm⁻¹ is damped by Grimme's formula. All the methods share these terms.", "rates": "Transition-state theory from the free reactants over each saddle, with Eckart's tunnelling. That is in series with their meeting, as hard spheres 5 Å across, and with the products' parting, by detailed balance with such a meeting (or for a single product, with its falling apart at kT/h). They're forward rates, in the limit of high pressure, with any complex in a steady state. An error of 10 kJ/mol changes one eightfold at 300 °C. The shared entropies' error can be tenfold too, and isn't in the spread."}, "known_errors": ["Against measurements on small molecules, ωB97M-V missed three of our five marks. Its reaction enthalpies are off by 7 kJ/mol on average (8%) in 27 cases with no transition metal, which passed, and by 20 (24%) in 14 with one, which missed. Its 16 rates of abstraction are off threefold on average, which passed. Its 12 other rates are off twentyfold, and their changes between like cases by 106%, which missed. The worst are its only two of transition metals: Ti(NMe2)4 with NH3 is ten million times too slow, for no known reason, and Fe(CO)4 with H2, which changes spin, 20,000 times too fast. Its 20 activation energies are off by 7 kJ/mol (42%), which missed. In that order CCSD(T), which lacks that Ti case, is off by 6%, 16%, elevenfold, eightfold and 21%. Four more cases have no calculated rate. Nearly all the rates are of silanes and germanes, and none is of Mo, W, Ru, Rh or Ir, nor of an exchange between centres, a silylation, an addition to an oxo or a transfer of O.", "In 47 random cases with a rate, most of them small, a separate search from other random starts gave one over ten times higher in 1 (2%), by 300,000 times, and over ten times lower in 2.", "DFT refines only the potential's lowest saddle for a stage, unless that fails. "], "molecules": {"Nb(CH3)3Cl2": {"spin": "singlet", "reacting_bonds": ["Nb–C 2.13 Å, order 1.13"], "charges_e": ["Nb +0.79"], "dipole_D": 0.05, "symmetry_number": 6}, "AlCl3": {"spin": "singlet", "reacting_bonds": ["Al–Cl 2.07 Å, order 1.27"], "charges_e": ["Al +0.54"], "dipole_D": 0.0, "symmetry_number": 6}, "Nb(CH3)2Cl3": {"spin": "singlet", "reacting_bonds": ["Nb–Cl 2.27 Å, order 1.08"], "charges_e": ["Nb +0.77"], "dipole_D": 1.33, "symmetry_number": 2}, "Al(CH3)Cl2": {"spin": "singlet", "reacting_bonds": ["Al–C 1.93 Å, order 1.13"], "charges_e": ["Al +0.56"], "dipole_D": 2.13, "symmetry_number": 2}}, "reaction_enthalpy_at_298_K_kJ_mol": {"ωB97M-V": -11.0, "PW6B95-D3(BJ)": -16.0, "PBE0-D3(BJ)": -15.6, "r²SCAN-D4": -15.2, "CCSD(T)": -10.6, "range": "5.4 kJ/mol, 39% of their mean size", "signs": "agree"}, "of_which_zero_point_kJ_mol": 2.4, "reaction_entropy_at_298_K_J_mol_K": 14.9, "ωB97M-V_reaction_free_energy_at_1_bar_kJ_mol": {"100 °C": -16.8, "200 °C": -18.7, "300 °C": -20.7, "400 °C": -22.6}, "paths": [{"whole_spin": "singlet", "tries": 64, "path": "The lowest found. A lower one may exist.", "stages": [{"no_barrier": "On the potential the free reactants can fall together into the products' complex with no barrier. ωB97X-D3(BJ) single points at 18 places on that approach, from +24 to -60 kJ/mol over those molecules in their lowest spins, show none over 4 kJ/mol, though one between two of them wouldn't show, and that functional and basis tend to bind more than ωB97M-V does."}], "lowest_complexes_found": [{"what": "the reactants' complex", "enthalpy_over_the_free_reactants_at_298_K_kJ_mol": {"ωB97M-V": -73.8, "PW6B95-D3(BJ)": -77.8, "PBE0-D3(BJ)": -71.0, "r²SCAN-D4": -64.1, "range": "13.7 kJ/mol, 19% of their mean size", "signs": "agree"}, "entropy_at_298_K_J_mol_K": -177.6, "parting": ["Nb–C 2.12 Å, order 1.18", "Al–Cl 2.18 Å, order 0.85"], "forming": ["Nb–Cl 2.79 Å, order 0.41", "Al–C 3.49 Å, order 0.00"], "other_bonds_between_the_two": ["Cl–Al 2.24 Å, order 0.69"], "charge_on_the_first_reactants_atoms_e": 0.21}, {"what": "the products' complex", "enthalpy_over_the_free_reactants_at_298_K_kJ_mol": {"ωB97M-V": -63.3, "PW6B95-D3(BJ)": -66.8, "PBE0-D3(BJ)": -65.4, "r²SCAN-D4": -62.4, "range": "4.4 kJ/mol, 7% of their mean size", "signs": "agree"}, "entropy_at_298_K_J_mol_K": -161.4, "parting": ["Nb–C 4.90 Å, order 0.00", "Al–Cl 4.38 Å, order 0.00"], "forming": ["Nb–Cl 2.29 Å, order 1.25", "Al–C 1.93 Å, order 1.14"], "other_bonds_between_the_two": ["Nb–Cl 2.58 Å, order 0.55", "Cl–Al 2.24 Å, order 0.68"], "charge_on_the_first_reactants_atoms_e": 0.1}]}], "rates": {"no_saddle": "The methods enter only by the reaction's free energy, so their agreement says nothing of the rate's error.", "°C": [100, 200, 300, 400], "log10_rate_constant_cm3_per_molecule_and_s": {"hard spheres": [-9.6, -9.6, -9.5, -9.5]}, "ωB97M-V_log10_chance_per_collision": [0.0, 0.0, 0.0, 0.0], "ωB97M-V_limited_at_300_°C_by": "the reactants' meeting, so this is only a ceiling, and the need to line up can make the real rate far lower"}, "run_times": ["search over shapes, conformers and spins, with the learned potential OrbMol-v2, 4 runs (4 to 15 atoms): 13 to 43 s each on 4 vCPUs (AMD EPYC).", "ωB97X-D3(BJ) relaxations and vibrations, and single points in four functionals, in PySCF, 2 runs (12 to 15 atoms): 597 to 662 s each on 8 vCPUs (AMD EPYC).", "ωB97X-D3(BJ) relaxations and vibrations, and single points in four functionals, in PySCF, 2 runs (4 to 7 atoms): 68 to 96 s each on 4 vCPUs (AMD EPYC).", "search for a reaction's path, with the learned potential OrbMol-v2 (19 atoms): 461 s on 16 vCPUs (Intel Xeon).", "ωB97X-D3(BJ) single points along a path, in PySCF (19 atoms): 764 s on 16 vCPUs (AMD EPYC).", "ωB97X-D3(BJ) relaxation of a complex, its vibrations, and single points in four functionals, in PySCF, 2 runs (19 atoms): 1,714 to 2,106 s each on 16 vCPUs (AMD EPYC, Intel Xeon).", "CCSD(T) in a triple-zeta basis, and MP2 in that and a quadruple-zeta one, in PySCF, 2 runs (12 to 15 atoms): 1,264 to 2,659 s each on 16 vCPUs (AMD EPYC, Intel Xeon).", "CCSD(T) in a triple-zeta basis, and MP2 in that and a quadruple-zeta one, in PySCF (4 atoms): 81 s on 4 vCPUs (AMD EPYC).", "CCSD(T) in a triple-zeta basis, and MP2 in that and a quadruple-zeta one, in PySCF (7 atoms): 114 s on 8 vCPUs (AMD EPYC)."]}